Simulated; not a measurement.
{"property": "nucleation of a metal on a surface: a small cluster", "metal": "Ru", "atoms": 3, "substrate": "Ru(0001), with a quarter layer of O in hcp hollows (2×2)", "series": ["Ru clusters on Ru(0001), with a quarter layer of O in hcp hollows (2×2), by the number of atoms", "Clusters of 3 atoms on Ru(0001), with a quarter layer of O in hcp hollows (2×2), by the metal", "Clusters of 3 Ru atoms, by the substrate"], "slab": "The slab was cut from the bulk crystal, with 4 atomic layers. The lowest 2 are held at the bulk's places. Its cell has 68 atoms.", "method": "Plane-wave PAW DFT, with a dipole correction, a 3×3 k-mesh and 0.15 eV of Gaussian smearing, from which the energies are extrapolated to none. r²SCAN+rVV10 (cutoff 570 eV) chose the structures. RPBE (510 eV) and PBEsol (510 eV) relaxed those again wherever they give a value, with no wider search. All are on r²SCAN+rVV10's lattice. In the DFT code each final energy had a search for lower electronic states with collinear spins, which doesn't try every magnetic order. There is no spin–orbit, zero-point or thermal term, and no vibrations were calculated. The free atom is in each method's lowest state, which needn't be the real atom's.", "search": "The learned potentials PET-MAD-S v1.6.0 and PET-OMat-S v1.0.0 (with D3) and a third one relaxed 594 random, grown and altered starts, some of them as deep as the lone adatom, and any that split or came within 4.3 Å of its periodic image was dropped. r²SCAN+rVV10 at 450 eV on a 2×2 k-mesh shifted off Γ began to relax 12 of their low structures, and went on with 2, of which 1 had the full settings. A potential also chose some of the relaxations' steps, but every structure here ends on DFT's own forces (at most 0.06 eV/Å, or 0.08 in the other relaxed methods). The lone adatom was relaxed from a structure that another search had found.", "definitions": "On the learned potentials most of this metal's clusters break bonds of this surface, so flat and heaped ones aren't compared. The energies are of the lowest structure that was met by relaxing clusters onto the surface, and include any reaction, so the binding against free atoms is only a lower bound. A positive binding is a gain.", "known_errors": "This method missed our own marks against measurements. In r²SCAN+rVV10, dimers' binding on metals had a median error of 47% (0.09 eV; always guessing the measured median gives 34%), too strong in 6 of 14, with the right sign in 10 of 11 changes over 0.1 eV. Lone atoms' binding, nearly all on metals, had a median error of 26% (0.53 eV; always guessing the measured median gives 15%), too strong in 21 of 26, with the right sign in 48 of 62 changes over 0.1 eV. Whether the flat cluster of six is the lower gave the observed wetting in 50 of 59 pairs, and wrongly said 'wets' in 9 and 'does not wet' in 0, while guessing that metals alone are wetted gets 50. No nitride, silica or passivated face was among these. A search of twice the effort from another seed, on 5 random pairs of this sort, ended over 0.1 eV lower for 3 of 10 structures and as much higher for 1 (by at most 0.6 eV, or 4% of that one's binding against free atoms).", "doubts": ["Some of these results are doubtful; see the notes after them."], "energies_eV": {"binding per atom, against lone adatoms": {"r²SCAN+rVV10": 1.0, "RPBE": 0.55, "PBEsol": 0.93}, "energy per atom over the bulk metal": {"r²SCAN+rVV10": 1.18, "RPBE": 0.99, "PBEsol": 1.18}, "binding per atom, against free atoms": {"r²SCAN+rVV10": 5.49, "RPBE": 4.99, "PBEsol": 6.59}}, "agreement_on_the_sign": {"binding per atom, against lone adatoms": "all 3 methods agree"}, "structures_in_r²SCAN+rVV10": {"surface_cell_ang": [[10.79, 0.0], [-5.39, 9.34]], "lowest": {"shape": "planar", "distances_between_neighbours_ang": [2.43, 2.43, 2.44], "each_atom's_nearest_in_the_slab_ang": ["O 2.02", "O 2.04", "O 2.02"], "heights_over_the_clean_slab's_highest_atom_but_H_ang": [0.85, 0.75, 0.85], "slab_bonds_parted": {"O–Ru": 3}, "largest_move_of_a_slab_atom_but_H_ang": 2.69, "bader_charge_e": 1.08, "atoms'_Hirshfeld_moments_muB": [0.0, 0.0, 0.0], "moment_of_the_cell_muB": 0.0, "work_function_eV": 5.04, "binding_within_the_cluster_lifted_off_and_frozen_eV": 6.48, "binding_of_that_frozen_cluster_to_the_slab_eV": 9.99, "distance_to_its_periodic_image_ang": 8.3, "atoms_from_its_middle_ang": ["Ru 1.22 -0.71 0.03", "Ru -1.21 -0.70 -0.07", "Ru -0.01 1.41 0.03"], "nearest_slab_atoms_ang": ["O -0.04 -0.02 1.47", "Ru 0.10 -1.59 -1.99", "Ru -1.33 0.88 -1.99", "Ru 1.44 0.83 -1.95", "Ru -2.69 -1.55 -1.95", "Ru 0.02 3.14 -1.91", "Ru 2.73 -1.55 -1.91", "O 1.48 3.97 -0.77", "O 4.18 -0.70 -0.77"]}}, "lone_adatom": {"binding_against_the_free_atom_eV": {"r²SCAN+rVV10": 4.48, "RPBE": 4.44, "PBEsol": 5.66}, "in_r²SCAN+rVV10": {"each_atom's_nearest_in_the_slab_ang": ["O 1.67"], "heights_over_the_clean_slab's_highest_atom_but_H_ang": [0.65], "slab_bonds_parted": {"O–Ru": 3}, "largest_move_of_a_slab_atom_but_H_ang": 2.33, "bader_charge_e": 0.6, "atoms'_Hirshfeld_moments_muB": [0.0], "moment_of_the_cell_muB": 0.0, "work_function_eV": 5.89}}, "free_atom's_unpaired_electrons": {"r²SCAN+rVV10": 4.0, "RPBE": 4.0, "PBEsol": 4.0}, "bulk_metal_cohesive_energy_eV": {"r²SCAN+rVV10": 6.67, "RPBE": 5.98, "PBEsol": 7.77}, "clean_slab_in_r²SCAN+rVV10": {"work_function_eV": 5.3}, "other_runs": "Those of the lone adatom, the clean slab and the other references are in this pair's record of two atoms, and each smaller cluster's in its own.", "notes_on_the_results": {"doubts": ["On the learned potentials, bonds of the slab parted under 75% of the clusters of four that were let down on it. Such structures are many, so a lower one may well have been missed, for the lone adatom too.", "The clean slab is magnetic in r²SCAN+rVV10, which may be an artefact, and the energies there include whatever of that magnetism the metal quenches."]}, "run_times": ["relaxations with a learned potential, and not DFT, 2 runs (71 atoms): 15 to 19 s each on one shared H100.", "search for a cluster's structures on the learned potential PET-MAD-S v1.6.0 (71 atoms): 592 s on 8 vCPUs (Intel Xeon).", "search for a cluster's structures on the learned potential PET-OMat-S v1.0.0 (71 atoms): 611 s on 8 vCPUs (AMD EPYC).", "r²SCAN+rVV10 points of a first look at a cluster, in the DFT code, 4 runs (71 atoms): 343 to 739 s each on 8 vCPUs (AMD EPYC, Intel Xeon).", "r²SCAN+rVV10 points of a first look at a cluster (first steps chosen on PET-MAD-S v1.6.0, corrected to them), in the DFT code, 2 runs (71 atoms): 569 to 706 s each on 8 vCPUs (AMD EPYC, Intel Xeon).", "r²SCAN+rVV10 points of a first look at a cluster (first steps chosen on PET-OMat-S v1.0.0, corrected to them), in the DFT code, 2 runs (71 atoms): 550 to 585 s each on 8 vCPUs (Intel Xeon).", "r²SCAN+rVV10 points that relax a cluster, with the search for lower states (first steps chosen on PET-MAD-S v1.6.0, corrected to them), in the DFT code (71 atoms): 1,721 s on 16 vCPUs (AMD EPYC).", "search for a cluster's structures at the lone adatom's depth, on the learned potential PET-MAD-S v1.6.0 (71 atoms): 139 s on 16 vCPUs (AMD EPYC).", "search for a cluster's structures at the lone adatom's depth, on the learned potential PET-OMat-S v1.0.0 (71 atoms): 61 s on 16 vCPUs (Intel Xeon).", "r²SCAN+rVV10 points of a first look at a cluster (first steps chosen on PET-MAD-S v1.6.0, corrected to them), in the DFT code, 2 runs (71 atoms): 27 to 34 s each on one H100.", "r²SCAN+rVV10 points of a first look at a cluster (first steps chosen on PET-OMat-S v1.0.0, corrected to them), in the DFT code, 2 runs (71 atoms): 27 to 28 s each on one H100.", "RPBE points that relax a cluster, with the search for lower states (first steps chosen on PET-MAD-S v1.6.0, corrected to them), in the DFT code (71 atoms): 529 s on 16 vCPUs (Intel Xeon).", "PBEsol points that relax a cluster, with the search for lower states (first steps chosen on PET-MAD-S v1.6.0, corrected to them), in the DFT code (71 atoms): 367 s on 16 vCPUs (AMD EPYC).", "r²SCAN+rVV10 single points of a cluster lifted off its slab, with the search for lower states, in the DFT code (3 atoms): 403 s on 8 vCPUs (Intel Xeon)."]}